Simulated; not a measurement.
{"film": "amorphous In–Ga–Zn oxide (In:Ga:Zn = 3:1:1)", "defect": "an added N₂ molecule", "series": "N₂ molecules in amorphous In–Ga–Zn oxide (In:Ga:Zn = 3:1:1), from site to site", "method": "Plane-wave PAW DFT in our DFT code, at the one k-point (¼, ¼, ¼) and at the film's own fixed lattice. r²SCAN found the structures, with the middle of a smooth cutoff at 330 eV in the searches and then at 540 eV. HSE06, DD-PBE0 and HISS are single points at those structures, at 510 eV. DD-PBE0 has 1/ε∞ = 0.26 of exact exchange, by the film's calculated ε∞, and HISS is a double range-separated hybrid. An even number of electrons was relaxed without spin, and then tested for a lower magnetic state in r²SCAN, but not in the hybrids. \"HSE06, relaxed\" is no single point, but has each structure converged again in HSE06. At each charge DFT relaxed starting structures about the site. Where a first round of those gave a form of the wanted sort, with an even number of electrons, a learned potential proposed more. The lowest form of that sort was taken, which needn't be the lowest in the cell. Where hops were searched, it then settled, step by step, into any lower minimum that it reaches with its charge kept, either over less than 0.2 eV or, if that minimum is no hop away, by a way no higher than its lowest hop. The film wasn't annealed about it. Only whole, neutral N₂ was searched. The first starts lay within about 3.5 Å of the chosen O, and were followed wherever they relaxed to. No dispersion correction was added, which would lower a molecule's energy in the film. Its turning and rattling are treated as harmonic vibrations, which is crude in a wide void. A hop moves the defect by over 1.5 Å, or changes which anions are bonded to each other. It keeps its charge all the way, and in r²SCAN has a barrier back of at least 0.15 eV. Ways on which the charge leaves for a band weren't aimed at, and don't count. A hop may only cross the void that it's in, and leaving that can take several times as much, so the lowest doesn't show how mobile it is. It starts beside its cell's widest void, so the barriers to leaving that are probably higher than those between narrower places. A hop's barrier is r²SCAN's highest saddle over the start, with no zero-point energy or correction for images. Where it has several, those within 0.1 eV of that one were tested too, and some lower ones, as where its prefactor is large. Its rate adds the waiting time over any of them that lengthens the wait by a quarter or more in some method. An untested one may still be the slowest. A rate is along that one way, and counts no time in any minimum but the start. A hop's end may fall further. A single hop may be undone, so these aren't the activation energies of diffusion. Climbing-image nudged elastic bands (NEBs) ran towards the likeliest neighbouring minima. A saddle was sought at each hump, and any that converged was relaxed down both sides, until saddles, or NEBs with no hump, joined the two ends, or a few rounds had run. The lowest hops found are given, with each sort of end in turn. Rates are from harmonic transition-state theory with quantum modes and no thermal expansion, times Skodje and Truhlar's tunnelling factor for a parabolic barrier. A prefactor is one saddle's rate divided by exp(−barrier/kT), so it includes the zero-point energy, which the barrier leaves out. Every method's rate has r²SCAN's prefactor, in which any other mode within 15 cm⁻¹ of zero counts as 15. The modes are the whole cell's, at the lower cutoff. Structures and charges are r²SCAN's. A way that was still unjoined after a few rounds of NEBs was dropped, unless those put it under every joined hop, in which case more were run. In, Ga and Zn count as bonded to O, F or N within 2.65, 2.35 and 2.5 Å, and to Cl within 0.35 more. Two anions are bonded within 2.1 Å, or 2.3 with Cl. A metal's count of O leaves out an added O₂. Its bond to O is broken or made if it passes that length by 0.15 Å on both sides.", "film's_making": "The film is modelled by 8 cubic, periodic and stoichiometric cells of 168 atoms, with no surface and no hydrogen of their own. A learned potential cooled each from a melt, at 10 K/ps from 1,900 to 700 K, at no pressure. r²SCAN relaxed the cells to zero pressure, though a cube keeps a shear stress of about 1 GPa, and aged them: it put a vacancy (neutral, and +2) or a proton at each O, or a hydride beside each metal atom, relaxed, undid that and relaxed again, and kept any form that was over 0.04 eV lower with no O–O or metal–metal bond. A wider search can still find lower ones. A sputtered or ALD film isn't made so, and its structure may differ.", "known_errors": "At 14 sites of seven such defects in two compositions, r²SCAN's search was repeated with about twice the starts and paths. Two, of F and Cl in an O's place, found lower starts and hadn't ended. Of the others' 14 lowest barriers, eight stayed within 0.05 eV, and six fell, by 3 to 23%, so a lower hop is often missed. Converged again in cells four times as large, in r²SCAN at the lower cutoff, 13 barriers moved by 0.06 eV (root mean square; 4% of their mean), and one of them by about 20%. Another, which moves 26 atoms, didn't converge there. At the same structures, 94 r²SCAN barriers, none of them O₂'s, differed in VASP by 0.05 eV (root mean square; 4% of their mean), and the oxide ion's by 9%. Against the RPA at the same structures, 131 barriers of F, Cl, N₂ and the oxide ion differed by 8% in r²SCAN, 4% in HSE06, 5% in DD-PBE0 and 14% in HISS (root mean squares, over their mean of 1.3 eV). These defects' prefactors weren't tested, and nor was the harmonic approximation.", "lab_check": "We know of no measured barrier or rate that is surely this defect's, so these values are unchecked.", "cell": {"atoms": "In42 Ga14 Zn14 O98", "side_Å": 12.91, "film's_density_g/cm³": 6.27}, "site": "cell 7, site 97, an O that was chosen beside its cell's widest void", "charges": [{"charge": "0", "start": {"it_is": "an N₂ molecule", "bonds": ["N–N at 1.094 Å"], "its_anions": [{"atom": "N", "its_metals_(and_how_many_O_each_has)": "none", "Bader_charge_e": -0.06}, {"atom": "N", "its_metals_(and_how_many_O_each_has)": "none", "Bader_charge_e": -0.06}]}, "search": "12 relaxations at neighbouring places, 19 NEBs and 9 saddles, some of which may be the same", "hops": [{"hop": "N₂ moves to another place", "its_move_Å": 4.54, "saddles_on_the_way": 3, "film's_change": {"furthest_move": "N by 4.91 Å", "move_over_0.5_Å": "2 N, 5 O, 2 In and 1 Ga", "bonds_broken": "7 In–O and 1 Ga–O", "bonds_made": "3 In–O and 1 Ga–O"}, "saddle": {"its_unstable_mode_moves_most": "N", "bonds": ["N–N at 1.103 Å"], "its_anions": [{"atom": "N", "its_metals_(and_how_many_O_each_has)": "In at 2.47 Å (4 O)", "Bader_charge_e": -0.12}, {"atom": "N", "its_metals_(and_how_many_O_each_has)": "In at 2.47 Å (5 O)", "Bader_charge_e": -0.01}], "atoms_within_3.5_Å_of_the_moving_N_xyz": "N 0.00 0.00 0.00; N -0.99 0.45 -0.17; In -0.68 -1.85 -1.49; O -0.32 -2.51 0.50; O -0.42 1.44 2.12; O 1.26 1.89 -1.27; O -0.61 -0.07 -2.56; In 0.61 2.56 0.56; O 1.82 -0.43 2.32; In -2.40 0.95 1.81; In 1.54 -2.29 1.57; O 3.44 0.02 -0.10", "imaginary_wavenumber_cm⁻¹": 107}, "end": {"it_is": "an N₂ molecule", "bonds": ["N–N at 1.101 Å"], "its_anions": [{"atom": "N", "its_metals_(and_how_many_O_each_has)": "In at 2.56 Å (4 O), In at 2.64 Å (5 O)", "Bader_charge_e": -0.12}, {"atom": "N", "its_metals_(and_how_many_O_each_has)": "none", "Bader_charge_e": -0.05}]}, "end_over_the_start_eV": {"r²SCAN": 1.16, "HSE06": 1.03, "DD-PBE0": 1.02, "HISS": 0.89, "HSE06, relaxed": 1.03}, "barrier_eV": {"r²SCAN": 2.05, "HSE06": 1.92, "DD-PBE0": 1.92, "HISS": 1.86, "HSE06, relaxed": 1.94}, "barrier's_range_across_methods": {"eV": 0.19, "percent_of_their_mean": 10}, "repeats": [{"method": "r²SCAN in VASP 6.6.1, with its usual PAW potentials (In_d, Ga_d, Zn, O and N), at 600 eV and at the same k-point and structures. Where a filled level lies within 0.5 eV of the conduction edge, the lower of a singlet and a triplet is taken. A charged cell's PBEsol start warns of BRMIX, as it begins from neutral atoms.", "barrier_eV": 2.07}], "zero-point_change_eV": 0.05, "rates": {"100 °C": {"prefactor_THz": 0.079, "log10_of_the_rate_per_second": {"r²SCAN": -16.8, "HSE06": -15.1, "DD-PBE0": -15.1, "HISS": -14.2, "HSE06, relaxed": -15.3}, "range_in_decades": 2.6}, "250 °C": {"prefactor_THz": 0.094, "log10_of_the_rate_per_second": {"r²SCAN": -8.8, "HSE06": -7.6, "DD-PBE0": -7.5, "HISS": -6.9, "HSE06, relaxed": -7.7}, "range_in_decades": 1.9}, "400 °C": {"prefactor_THz": 0.1, "log10_of_the_rate_per_second": {"r²SCAN": -4.3, "HSE06": -3.4, "DD-PBE0": -3.4, "HISS": -2.9, "HSE06, relaxed": -3.5}, "range_in_decades": 1.5}}}], "barriers_of_the_other_hops_that_were_found,_in_r²SCAN_at_the_lower_cutoff_eV": [2.96]}], "note_on_the_runs": "A run of rough relaxations has up to four, with the time of all and the steps of the longest.", "run_times": ["rough r²SCAN relaxations of a search, in our DFT code, 3 runs (170 atoms): 501 to 932 s each on 4 vCPUs (AMD EPYC).", "rough r²SCAN bands, with their saddles and descents, in our DFT code, 19 runs (170 atoms): 310 to 7,392 s each on 4 vCPUs (AMD EPYC, Intel Xeon).", "r²SCAN saddle search and single point, in our DFT code (170 atoms): 346 s on 8 vCPUs (Intel Xeon).", "single points in HSE06, DD-PBE0, HISS, with the search for lower states, in our DFT code, 2 runs (170 atoms): 39 to 50 s each on one H100.", "HSE06 saddle search and single point, in our DFT code (170 atoms): 34 s on one H100.", "r²SCAN relaxation and single point, in our DFT code (170 atoms): 744 s on 8 vCPUs (Intel Xeon).", "HSE06 relaxation and single point, in our DFT code (170 atoms): 27 s on one H100.", "the whole cell's rough r²SCAN force constants, by finite differences, in our DFT code, 2 runs (170 atoms): 247 to 290 s each on one H100."]}